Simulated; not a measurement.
{"series": "The slip by 1/2[1 -1 1] on (1 1 0) in B2 NiAl, by normal strain", "what_changes": "the normal strain", "about": "These values are gathered from the members' own records, and the series may have further members that aren't given here. A pair of members is compared in the methods that have both. The methods disagree on it if two put it in opposite orders, each by more than any stated margin, and it's otherwise too close to tell if one is within that margin. Signs are counted likewise. A percentage is null where the mean size is within the margin. Agreement between methods doesn't show that they're right.", "quantities": [{"quantity": "the highest energy on the straight path, in mJ/m²", "methods_and_checks": [{"for": ["−3% of normal strain", "+3% of normal strain"], "about": "r²SCAN relaxed a member in the DFT code, with plane waves and PAW, and any other functional is a single point on that structure, scaled to its own volume but for HSE06 and TASK. The strain lies along the normal, with the plane's lattice held. Every functional's energy is at r²SCAN's constant normal stress, and counts the work done against that, which is most of the strain's effect, so their agreement on it says little. The energy of slip hasn't been checked against measurements. The effect of strain or of carriers hasn't been checked against measurements."}, {"for": ["none"], "about": "r²SCAN relaxed a member in the DFT code, with plane waves and PAW, and any other functional is a single point on that structure, scaled to its own volume but for HSE06 and TASK. The energy of slip hasn't been checked against measurements."}], "members": [{"member": "−3% of normal strain", "r2SCAN": 1115.0, "PBEsol": 1065.0, "RPBE": 955.0, "LDA": 1107.0}, {"member": "none", "r2SCAN": 941.0, "PBEsol": 889.0, "RPBE": 778.0, "LDA": 931.0}, {"member": "+3% of normal strain", "note": "The free path is highest at its end, so no barrier holds the fault there. Before that it peaks near 0.5 of the vector, at about 668 mJ/m² in r²SCAN, and dips.", "r2SCAN": 788.0, "PBEsol": 735.0, "RPBE": 621.0, "LDA": 776.0}], "agreement": {"margin": 5.0, "all methods": {"on_each_member's_sign": {"agree": 3, "disagree": 0}, "on_each_pair's_order": {"agree": 3, "disagree": 0}}, "PBEsol against r2SCAN": {"on_each_member's_sign": {"agree": 3, "disagree": 0}, "on_each_pair's_order": {"agree": 3, "disagree": 0}, "mean_difference": -51.7, "mean_absolute_difference_as_percent_of_the_mean_size": 5.5, "mean_absolute_difference_in_changes_between_members_as_percent_of_their_mean_size": 0.9}, "RPBE against r2SCAN": {"on_each_member's_sign": {"agree": 3, "disagree": 0}, "on_each_pair's_order": {"agree": 3, "disagree": 0}, "mean_difference": -163.0, "mean_absolute_difference_as_percent_of_the_mean_size": 17.2, "mean_absolute_difference_in_changes_between_members_as_percent_of_their_mean_size": 2.1}, "LDA against r2SCAN": {"on_each_member's_sign": {"agree": 3, "disagree": 0}, "on_each_pair's_order": {"agree": 3, "disagree": 0}, "mean_difference": -10.0, "mean_absolute_difference_as_percent_of_the_mean_size": 1.1, "mean_absolute_difference_in_changes_between_members_as_percent_of_their_mean_size": 1.2}}}, {"quantity": "the highest energy on the path that relaxes sideways, in mJ/m²", "methods_and_checks": [{"for": ["−3% of normal strain", "+3% of normal strain"], "about": "r²SCAN relaxed a member in the DFT code, with plane waves and PAW, and any other functional is a single point on that structure, scaled to its own volume but for HSE06 and TASK. The strain lies along the normal, with the plane's lattice held. Every functional's energy is at r²SCAN's constant normal stress, and counts the work done against that, which is most of the strain's effect, so their agreement on it says little. The energy of slip hasn't been checked against measurements. The effect of strain or of carriers hasn't been checked against measurements."}, {"for": ["none"], "about": "r²SCAN relaxed a member in the DFT code, with plane waves and PAW, and any other functional is a single point on that structure, scaled to its own volume but for HSE06 and TASK. The energy of slip hasn't been checked against measurements."}], "members": [{"member": "−3% of normal strain", "r2SCAN": 969.0, "PBEsol": 915.0, "RPBE": 821.0, "LDA": 943.0}, {"member": "none", "r2SCAN": 811.0, "PBEsol": 755.0, "RPBE": 659.0, "LDA": 782.0}, {"member": "+3% of normal strain", "note": "The free path is highest at its end, so no barrier holds the fault there. Before that it peaks near 0.5 of the vector, at about 668 mJ/m² in r²SCAN, and dips.", "r2SCAN": 676.0, "PBEsol": 656.0, "RPBE": 563.0, "LDA": 706.0}], "agreement": {"margin": 5.0, "all methods": {"on_each_member's_sign": {"agree": 3, "disagree": 0}, "on_each_pair's_order": {"agree": 3, "disagree": 0}}, "PBEsol against r2SCAN": {"on_each_member's_sign": {"agree": 3, "disagree": 0}, "on_each_pair's_order": {"agree": 3, "disagree": 0}, "mean_difference": -43.3, "mean_absolute_difference_as_percent_of_the_mean_size": 5.3, "mean_absolute_difference_in_changes_between_members_as_percent_of_their_mean_size": 12.3}, "RPBE against r2SCAN": {"on_each_member's_sign": {"agree": 3, "disagree": 0}, "on_each_pair's_order": {"agree": 3, "disagree": 0}, "mean_difference": -138.0, "mean_absolute_difference_as_percent_of_the_mean_size": 16.8, "mean_absolute_difference_in_changes_between_members_as_percent_of_their_mean_size": 13.3}, "LDA against r2SCAN": {"on_each_member's_sign": {"agree": 3, "disagree": 0}, "on_each_pair's_order": {"agree": 3, "disagree": 0}, "mean_difference": -8.33, "mean_absolute_difference_as_percent_of_the_mean_size": 3.5, "mean_absolute_difference_in_changes_between_members_as_percent_of_their_mean_size": 20.1}}}]}